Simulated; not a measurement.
{"series": "The size of P on a site of Ge in crystals with a gap, at the charge +1", "what_changes": "the host", "about": "These values are gathered from the members' own records, and the series may have further members that aren't given here. A pair of members is compared in the methods that have both. The methods disagree on it if two put it in opposite orders, each by more than any stated margin, and it's otherwise too close to tell if one is within that margin. Signs are counted likewise. A percentage is null where the mean size is within the margin. Agreement between methods doesn't show that they're right.", "quantities": [{"quantity": "the relaxation volume with the Fermi level tied to the conduction band's edge, in Å³", "methods_and_checks": ["Plane-wave PAW DFT, from supercells' stresses, with each method on its own lattice. Against measurements, and as a share of their mean size, HSE06 missed the volumes of 12 dopants in Si, Ge, GaAs and diamond by 20% on average, the pressure shifts of 16 levels in Si, Ge, GaAs and InP by 19%, and the traceless dipoles of 6 defects in Si and diamond by 26%, with every clear sign right. Most of those levels' shifts are largely the band's own. No other host was checked, and so no oxide or nitride."], "members": [{"member": "SiGe ordered as zinc blende", "HSE06": -8.1, "DD-r²SCAN": -7.6, "r²SCAN": -7.7}, {"member": "germanium", "note": "This volume may depend on the supercell."}, {"member": "quartz-type GeO2", "HSE06": -3.6, "DD-r²SCAN": -3.2, "r²SCAN": -3.8}]}]}